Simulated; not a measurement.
{"formula": "CoRuP", "space_group": "Pnma", "property": "plasma frequency and Fermi velocity", "method": {"name": "r²SCAN", "program": "The DFT code and BoltzTraP2 26.3.1", "known_error": "In our tests on 28 metals, its plasma frequencies missed the measured ones by 13% in the median and were mostly too high, most of all in the magnets Fe and FeSn, at 1.7 and 2.6 times the measured."}, "notes": ["BoltzTraP2 interpolated the bands from 252 irreducible k-points. The sums over the Fermi surface are at 300 K, without spin–orbit coupling. The plasma frequency is Drude's, unscreened. All electrons are taken to have one mean free path λ, which isn't calculated. Correlations that make electrons heavier are left out.", "These are the figures of the magnetic order that is given, and can change much with that order.", "The remaining notes are on the crystal's structure and ground state.", "r²SCAN can give a metal moments that are too large, or that the real one lacks, and can choose the wrong order."], "values": {"plasma_frequency_eV": 2.85, "rms_fermi_velocity_1e5_m_per_s": 2.65, "resistivity_times_mean_free_path_1e-16_ohm_m2": 19.9, "lowest_plasma_frequency_eV": 2.56, "highest_plasma_frequency_eV": 3.17, "resistivity_times_mean_free_path_along_best_axis_1e-16_ohm_m2": 17.2, "resistivity_times_mean_free_path_along_worst_axis_1e-16_ohm_m2": 26.4, "spin_polarisation_of_current_percent": 46}, "structure": {"cell": {"a": 5.715, "b": 3.673, "c": 6.63}, "sites": [["Co", "4c", 0.1384, 0.25, 0.0662], ["Ru", "4c", 0.0268, 0.25, 0.6653], ["P", "4c", 0.26, 0.25, 0.3799]], "relaxed_in": "r²SCAN", "starting_structure": "a guess, made by putting other elements into another crystal's structure, and relaxing or resizing it with learned potentials"}, "ground_state": {"method": "r²SCAN", "program": "dft", "energy_above_hull_meV_per_atom": 0, "magnetic_order": "ferromagnetic"}, "notes_on_the_results": {"notes": ["The plasma frequency is 3.17 eV along b, 2.78 along a and 2.56 along c, with a root mean square of 2.85.", "The resistivity times λ is 17.2 × 10⁻¹⁶ Ω m² along b, 18.2 along a and 26.4 along c, with a harmonic mean of 19.9.", "The mean plasma frequency is 2.43 eV for the majority spin and 1.48 eV for the minority spin, which add in squares. In these sums the two spins have 0.12 and 0.40 states per eV and atom, with root-mean-square velocities of 4.73 and 1.57 × 10⁵ m/s. With one relaxation time, the current's spin polarisation is 46%, in favour of the majority spin."]}, "run_times": {"this_property": ["r²SCAN single point with band energies, 3 runs (12 atoms, 660 k-points, spin-polarised): from 25 s (bands at 252 k-points) to 45 s (bands at 320 k-points) on 16 vCPUs (AMD EPYC), summing to 96 s.", "BoltzTraP2, band interpolation and Boltzmann transport, 2 runs (12 atoms, 13 bands): 5 s (105 irreducible k-points) and 5 s (252 irreducible k-points) on 4 vCPUs (AMD EPYC).", "Together these used 26 vCPU-minutes."]}}